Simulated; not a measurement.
{"property": "segregation of a dopant, solute or vacancy to a planar fault", "host": "Ta", "host_structure": "bcc", "fault": "coherent twin boundary on (1 1 2)", "guest": "Ti on a site of Ta", "series": ["Guests on sites of Ta at the coherent twin boundary on (1 1 2) in bcc Ta"], "definition": "A segregation energy is that of the cell with the guest at a site, less that with it at the reference, 8.8 Å from the fault's middle. A negative one means that the fault binds the guest. The crystal is mirrored across the boundary. As the clean fault relaxed, its two sides moved 0.5 Å sideways from the ideal structure's.", "method": "r²SCAN, with plane waves and PAW, in a fixed periodic cell of 156 sites, in which the faults lie 18 Å apart and the guest 9.3 Å from its images. The learned potential PET-MAD, which knows no charge, relaxed 15 starts, with the guest or its neighbours pushed off each site. r²SCAN relaxed every atom, from each ideal site, keeping each start's symmetry, with each grain's centre held sideways. The plane waves faded out smoothly about a cutoff of 360 eV, with Gaussian smearing of 0.2 eV, and energies are taken to zero width. It was relaxed on 4×4×1 k-points, and its energy is on 7×6×2 (generalised). The DFT code's search for lower electronic states ran on each final structure, on the coarser mesh, and included magnetic ones. PBEsol and RPBE repeated the main sites as single points on r²SCAN's structures, at 330 and 330 eV. The structures were scaled by 0.993 for PBEsol and 1.010 for RPBE, which brings the pure host to that functional's own volume. There is no spin–orbit coupling, and no vibration or temperature. Neighbours are listed out to 3.49 Å, or to 1.22 times the nearest one's distance if that is more.", "known_errors": "These segregation energies haven't been checked against measurements. Wider or longer cells, or denser k-meshes, moved the energies of ten substitutional solutes in nonmagnetic elemental metals by 0.005 eV (5%) on average, and at most by 0.02. Larger cells weren't tried in compounds. A search with three times the starts and no symmetry changed one of 13 cases drawn at random, none of them an interstitial, by over 0.01 eV. That was Ni in TiN, by 0.06, which can leave its site in several directions. A metal's expansion is an estimate, corrected by the finer mesh's stress and a guessed stiffness, and can differ by 0.05 Å from its relaxed structure's.", "segregation_energy_on_the_site_nearest_the_fault's_middle_eV": {"r2SCAN": -0.111, "PBEsol": -0.109, "RPBE": -0.097}, "agreement": "The methods agree on the sign. They span 0.014, or 13% of their mean size.", "sites": [{"height_ang": -0.67, "segregation_energy_eV": {"r2SCAN": -0.111, "PBEsol": -0.109, "RPBE": -0.097}, "r2SCAN": {"without_the_guest": {"neighbours_ang": "1 Ta at 2.810, 2 Ta at 2.856, 2 Ta at 2.862, 1 Ta at 2.909, 4 Ta at 3.054, 1 Ta at 3.258, 2 Ta at 3.385", "bader_charge_e": 0.02}, "neighbours_ang": "1 Ta at 2.801, 3 Ta at 2.849, 1 Ta at 2.864, 1 Ta at 2.896, 2 Ta at 3.044, 2 Ta at 3.050, 1 Ta at 3.229, 2 Ta at 3.381", "move_off_the_site_ang": 0.01, "bader_charge_e": 1.05, "segregation_on_the_coarser_mesh_eV": -0.113}}, {"height_ang": -2.08, "segregation_energy_eV": {"r2SCAN": -0.065, "PBEsol": -0.067, "RPBE": -0.063}, "r2SCAN": {"without_the_guest": {"neighbours_ang": "1 Ta at 2.810, 1 Ta at 2.824, 2 Ta at 2.843, 2 Ta at 2.856, 2 Ta at 2.862, 1 Ta at 3.281, 2 Ta at 3.289, 2 Ta at 3.385", "bader_charge_e": -0.04}, "neighbours_ang": "1 Ta at 2.817, 1 Ta at 2.826, 2 Ta at 2.832, 1 Ta at 2.866, 2 Ta at 2.876, 1 Ta at 2.881, 1 Ta at 3.222, 2 Ta at 3.262, 2 Ta at 3.378", "move_off_the_site_ang": 0.04, "bader_charge_e": 1.0, "segregation_on_the_coarser_mesh_eV": -0.065}}, {"height_ang": -3.38, "segregation_energy_eV": {"r2SCAN": -0.019}, "r2SCAN": {"without_the_guest": {"neighbours_ang": "2 Ta at 2.843, 3 Ta at 2.862, 2 Ta at 2.868, 1 Ta at 2.909, 1 Ta at 3.258, 2 Ta at 3.289, 2 Ta at 3.301, 1 Ta at 3.318", "bader_charge_e": 0.02}, "neighbours_ang": "2 Ta at 2.840, 1 Ta at 2.859, 1 Ta at 2.870, 3 Ta at 2.879, 1 Ta at 2.906, 1 Ta at 3.229, 2 Ta at 3.256, 2 Ta at 3.296, 1 Ta at 3.313", "move_off_the_site_ang": 0.02, "bader_charge_e": 1.06, "segregation_on_the_coarser_mesh_eV": -0.017}}, {"height_ang": -7.44, "segregation_energy_eV": {"r2SCAN": -0.016}, "r2SCAN": {"without_the_guest": {"neighbours_ang": "7 Ta at 2.862, 1 Ta at 2.866, 3 Ta at 3.302, 3 Ta at 3.309", "bader_charge_e": 0.0}, "neighbours_ang": "2 Ta at 2.864, 4 Ta at 2.869, 2 Ta at 2.875, 3 Ta at 3.281, 3 Ta at 3.297", "move_off_the_site_ang": 0.01, "bader_charge_e": 1.05, "segregation_on_the_coarser_mesh_eV": -0.015}}, {"height_ang": -8.79, "role": "the reference", "stands_at_eV": 0.0, "r2SCAN": {"without_the_guest": {"neighbours_ang": "8 Ta at 2.862, 6 Ta at 3.307", "bader_charge_e": 0.0}, "neighbours_ang": "8 Ta at 2.868, 2 Ta at 3.285, 4 Ta at 3.291", "move_off_the_site_ang": 0.0, "bader_charge_e": 1.05}}], "relaxation_volume_at_the_reference_from_the_cell's_pressure_r2SCAN_ang3": -1.0, "clean_fault_r2SCAN": {"energy_mJ_per_m2": 255, "expansion_along_the_normal_ang": 0.04, "volume_for_each_site_ang3": 18.09}, "perfect_crystal_r2SCAN": {"space_group": "Im-3m (229)", "unstrained_cell_to_which_the_indices_refer": {"a_ang": 3.305, "b_ang": 3.305, "c_ang": 3.305, "alpha": 90.0, "beta": 90.0, "gamma": 90.0}, "bulk_modulus_at_fixed_shape_and_sites_GPa": 200}, "structures_r2SCAN": {"about": "The atoms are those nearest the guest, in Å from it, with z along the fault's normal.", "cell_ang": [[0.0, -9.348, 0.0], [8.587, 4.674, 0.0], [0.0, 0.0, 35.15]], "at_a_height_of_-0.67_ang": ["Ti 0.000 0.000 0.000", "Ta -0.573 0.000 2.742", "Ta 0.850 -2.334 -1.395", "Ta 0.850 2.334 -1.395", "Ta 2.850 0.000 0.022", "Ta -2.864 0.000 0.011", "Ta -1.066 0.000 -2.692", "Ta 1.432 -2.326 1.345", "Ta 1.432 2.326 1.345", "Ta -1.436 2.325 1.355", "Ta -1.436 -2.325 1.355", "Ta 1.796 0.000 -2.684", "Ta -2.012 2.337 -1.386", "Ta -2.012 -2.337 -1.386", "Ta 2.294 0.000 2.771", "Ta -3.439 0.000 2.755", "Ta 3.709 -2.335 -1.386", "Ta 3.709 2.335 -1.386", "Ta -0.005 -4.674 0.006", "Ta -0.098 -2.338 -4.051", "Ta -0.098 2.338 -4.051", "Ta 0.371 -2.331 4.061", "Ta 0.371 2.331 4.061", "Ta -3.925 0.000 -2.695", "Ta 4.293 2.338 1.363"], "at_the_reference": ["Ti 0.000 0.000 0.000", "Ta 0.951 -2.342 -1.352", "Ta -0.951 2.342 1.352", "Ta 0.951 2.342 -1.352", "Ta -0.951 -2.342 1.352", "Ta 0.959 0.000 2.704", "Ta -0.959 0.000 -2.704", "Ta 2.870 0.000 0.001", "Ta -2.870 0.000 -0.001", "Ta 1.896 0.000 -2.683", "Ta -1.896 0.000 2.683", "Ta 1.905 -2.324 1.343", "Ta -1.905 2.324 -1.343", "Ta 1.905 2.324 1.343", "Ta -1.905 -2.324 -1.343", "Ta -3.814 2.338 1.348", "Ta 3.814 -2.338 -1.348", "Ta -3.814 -2.338 1.348", "Ta 3.814 2.338 -1.348", "Ta 0.000 -2.338 4.047", "Ta 0.000 -2.338 -4.047", "Ta 0.000 -4.674 0.000", "Ta 0.000 2.338 4.047", "Ta 0.000 2.338 -4.047", "Ta 3.820 0.000 2.696", "Ta -3.820 0.000 -2.696"]}, "run_times": ["r²SCAN relaxation of the perfect crystal, in the DFT code (1 atoms): 18 s on 8 vCPUs (AMD EPYC).", "a search of a boundary's structures on the learned potential PET-MAD (26 atoms): 58 s on 16 vCPUs (AMD EPYC).", "r²SCAN relaxation of a fault, with single points of it and of the perfect crystal, in the DFT code, in which at least one calculation stopped for want of memory (26 atoms): 2,275 s on 16 vCPUs (AMD EPYC).", "a search of a guest's sites and forms on the learned potential PET-MAD (156 atoms): 26 s on 16 vCPUs (Intel Xeon).", "r²SCAN runs of the wide cell without a guest, in the DFT code, 2 runs (156 atoms): 337 to 1,662 s each on 16 vCPUs (AMD EPYC, Intel Xeon).", "r²SCAN relaxation and single point of a guest at one site, in the DFT code, 5 runs (156 atoms): 1,971 to 5,571 s each on 32 vCPUs (AMD EPYC, AMD EPYC 9755, Intel Xeon).", "PBEsol search for the perfect crystal's volume, in the DFT code (1 atoms): 7 s on 8 vCPUs (AMD EPYC).", "PBEsol single points on r²SCAN's structures, in the DFT code, 3 runs (156 atoms): 2,226 to 4,749 s each on 16 vCPUs (AMD EPYC 9755, Intel Xeon 6975P-C).", "RPBE search for the perfect crystal's volume, in the DFT code (1 atoms): 6 s on 8 vCPUs (AMD EPYC).", "RPBE single points on r²SCAN's structures, in the DFT code, 3 runs (156 atoms): 2,779 to 3,921 s each on 16 vCPUs (AMD EPYC 9755, Intel Xeon 6975P-C, Intel Xeon Platinum 8488C)."]}